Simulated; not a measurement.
{"formula": "Li2PtPoO6", "space_group": "Pnn2", "property": "effective masses", "method": {"name": "r²SCAN without spin–orbit coupling or phonons, as the bare bands' conductivity masses, averaged over each edge's carriers at 300 K", "program": "The DFT code and BoltzTraP2 26.3.1"}, "notes": ["A carrier's mass is the harmonic mean over directions.", "The distance to the next band is the least at one k-point, among the states within 0.1 eV of the edge.", "Coordinates of k are in the reciprocal axes of the conventional cell.", "The remaining notes are on the crystal's structure and ground state.", "Nearly all the compounds of Po from which the hull is built are copies of like elements' compounds, so a missing competing phase is likelier than usual."], "caution": "Some of these results are doubtful; see the notes after them.", "structure": {"cell": {"a": 4.884, "b": 5.322, "c": 8.599}, "sites": [["Li", "2a", 0, 0, 0], ["Li", "2b", 0, 0.5, 0.3954], ["Pt", "2a", 0, 0, 0.6024], ["Po", "2b", 0, 0.5, 0.79], ["O", "4c", 0.2073, 0.32, 0.6051], ["O", "4c", 0.2138, 0.8381, 0.7704], ["O", "4c", 0.2379, 0.8234, 0.4447]], "relaxed_in": "r²SCAN", "starting_structure": "a guess, made by putting other elements into another crystal's structure, with its cell estimated from like compounds, by learned potentials and a fit to DFT's volumes"}, "values": {"electron_mass_mₑ": 0.71, "electron_masses_by_direction_mₑ": {"along c": 0.55, "along b": 0.77, "along a": 0.89}, "electron_density_of_states_mass_mₑ": 0.69, "effective_density_of_conduction_states_at_300_K_per_cm3": 1.4e+19, "conduction_bottom_at": "Γ", "distance_to_the_next_conduction_band_eV": 0.92, "hole_mass_mₑ": 2.4, "hole_masses_by_direction_mₑ": {"along b": 1.1, "along a": 3.6, "along c": 9.7}, "hole_density_of_states_mass_mₑ": 3.8, "effective_density_of_valence_states_at_300_K_per_cm3": 1.9e+20, "valence_top_at": "zone-boundary point k = (0.5, 0.5, 0.5)", "distance_to_the_next_valence_band_eV": 0.0}, "ground_state": {"method": "r²SCAN", "program": "dft", "energy_above_hull_meV_per_atom": 14, "magnetic_order": "none"}, "notes_on_the_results": {"notes": ["The gap of these bands, 0.64 eV, is well under HSE06's with spin–orbit coupling, 1.62, so their edges may be other states than the real ones, or have other shapes.", "The remaining notes are on the crystal's structure and ground state.", "In our tests on compounds of Rh, Ir, Pd, Pt or Au with oxygen or a halogen, so narrow a gap in r²SCAN was typically 45 to 65% narrower than HSE06's, which may itself be too wide."], "on_the_method": {"known_error": "These bands' gap is far from HSE06's, which our tests don't cover, and a light band's mass can then be off by a factor of two or more."}}, "run_times": {"this_property": ["r²SCAN single point with band energies, 5 runs (20 atoms, 108 k-points): from 22 s (bands at 52 k-points) to 71 s (bands at 320 k-points) on 16 vCPUs, summing to 4.2 min.", "BoltzTraP2, band interpolation and Boltzmann transport (20 atoms, 5 bands, 536 irreducible k-points): 6 s on 4 vCPUs (AMD EPYC).", "Together these used 67 vCPU-minutes."]}}